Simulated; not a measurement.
{"series": "Core-level shifts of Hf in crystalline InGaZnO₄, with Ga and Zn ordered in rows", "what_changes": "its site, its partner and the charge", "about": "These values are gathered from the members' own records, and the series may have further members that aren't given here. A pair of members is compared in the methods that have both. The methods disagree on it if two put it in opposite orders, each by more than any stated margin, and it's otherwise too close to tell if one is within that margin. Signs are counted likewise. A percentage is null where the mean size is within the margin. Agreement between methods doesn't show that they're right.", "quantities": [{"quantity": "its Hf 4f shift, against the line of Hf_Ga(+1) in the same crystal, in eV", "methods_and_checks": ["Each is a ΔSCF shift in VASP, with a whole core hole, on r²SCAN's structure in a cell of 168 sites, and is positive for a higher binding energy. A small v is a vacancy. This method missed its lab check: r²SCAN's shifts of hosts' atoms were a mean 56% off those measured for the same bonds at surfaces, at interfaces and in films, mostly too large at charged defects and too small at neutral ones, and its shifts of guests were 89% off. That of Si–H in silicon had the wrong sign, and no metal's line was checked. In our tests on a few gas molecules, this PAW file for Hf, with its frozen core, made Hf 4f shifts from the HfO₂ molecule's line about 0.3 eV (19%) larger than all-electron ΔSCF's in PySCF."], "members": [{"member": "Al_Ga–Hf_In(+1)", "note": "The Hf has 7 O at 2.07 to 2.34 Å. The site of In that holds Hf is of kind 1 of 2, which has 6 O at 2.17 to 2.23 Å in the perfect crystal.", "r²SCAN": 0.4, "HSE06": 0.37, "PBEsol": 0.36}, {"member": "Hf_In(+1)", "note": "The Hf has 7 O at 2.07 to 2.33 Å. The site of In that holds Hf is of kind 1 of 2, which has 6 O at 2.17 to 2.23 Å in the perfect crystal.", "r²SCAN": 0.38, "HSE06": 0.35, "PBEsol": 0.35}, {"member": "Hf_In–F_i(0)", "note": "The Hf has 7 O at 2.12 to 2.31 Å and 1 F at 2.20 Å. The site of In that holds Hf is of kind 1 of 2, which has 6 O at 2.17 to 2.23 Å in the perfect crystal.", "r²SCAN": 0.12, "HSE06": 0.08, "PBEsol": 0.09}, {"member": "Hf_In–Hf_In(+2)", "note": "The Hf has 7 O at 2.08 to 2.30 Å. The site of In that holds Hf is of kind 1 of 2, which has 6 O at 2.17 to 2.23 Å in the perfect crystal. The site of In that holds Hf is of kind 1 of 2, which has 6 O at 2.17 to 2.23 Å in the perfect crystal.", "r²SCAN": 0.64, "HSE06": 0.61, "PBEsol": 0.61}, {"member": "Hf_In–Li_Zn(0)", "note": "The Hf has 7 O at 2.03 to 2.35 Å. The site of In that holds Hf is of kind 1 of 2, which has 6 O at 2.17 to 2.23 Å in the perfect crystal.", "r²SCAN": -0.07, "HSE06": -0.12, "PBEsol": -0.08}, {"member": "Hf_In–Mg_Zn(+1)", "note": "The Hf has 7 O at 2.07 to 2.33 Å. The site of In that holds Hf is of kind 1 of 2, which has 6 O at 2.17 to 2.23 Å in the perfect crystal.", "r²SCAN": 0.39, "HSE06": 0.36, "PBEsol": 0.36}, {"member": "Hf_In–O_i(+1)", "note": "The Hf has 7 O at 2.07 to 2.35 Å. The site of In that holds Hf is of kind 1 of 2, which has 6 O at 2.17 to 2.23 Å in the perfect crystal. The site of O that holds O and O is of kind 4 of 4, which has 1 Ga at 1.94 Å and 3 In at 2.21 to 2.23 Å in the perfect crystal.", "r²SCAN": 0.23, "HSE06": 0.22, "PBEsol": 0.18}, {"member": "Hf_In–O_i(-1)", "note": "The Hf has 7 O at 2.04 to 2.26 Å. The empty site of O is of kind 3 of 4, which has 1 Zn at 1.98 Å and 3 In at 2.15 to 2.17 Å in the perfect crystal. The site of In that holds Hf is of kind 2 of 2, which has 6 O at 2.15 to 2.21 Å in the perfect crystal.", "r²SCAN": -0.71, "HSE06": -0.77, "PBEsol": -0.69}, {"member": "Hf_In–Zn_Ga(0)", "note": "The Hf has 7 O at 2.07 to 2.35 Å. The site of In that holds Hf is of kind 1 of 2, which has 6 O at 2.17 to 2.23 Å in the perfect crystal.", "r²SCAN": -0.08, "HSE06": -0.12, "PBEsol": -0.08}, {"member": "Hf_In–v_Ga(-2)", "note": "The Hf has 7 O at 1.97 to 2.41 Å. The site of In that holds Hf is of kind 2 of 2, which has 6 O at 2.15 to 2.21 Å in the perfect crystal.", "r²SCAN": -0.79, "HSE06": -0.83, "PBEsol": -0.78}, {"member": "Hf_In–v_In(-2)", "note": "The Hf has 6 O at 1.97 to 2.25 Å. The empty site of In is of kind 2 of 2, which has 6 O at 2.15 to 2.21 Å in the perfect crystal. The site of In that holds Hf is of kind 1 of 2, which has 6 O at 2.17 to 2.23 Å in the perfect crystal.", "r²SCAN": -0.91, "HSE06": -0.94, "PBEsol": -0.9}, {"member": "Hf_In–v_Zn(-1)", "note": "The Hf has 7 O at 1.99 to 2.43 Å. The site of In that holds Hf is of kind 1 of 2, which has 6 O at 2.17 to 2.23 Å in the perfect crystal.", "r²SCAN": -0.58, "HSE06": -0.63, "PBEsol": -0.57}], "agreement": {"margin": 0.1, "all methods": {"on_each_member's_sign": {"agree": 9, "disagree": 0, "too_close_to_tell": 3}, "on_each_pair's_order": {"agree": 60, "disagree": 0, "too_close_to_tell": 6}}, "HSE06 against r²SCAN": {"on_each_member's_sign": {"agree": 9, "disagree": 0, "too_close_to_tell": 3}, "on_each_pair's_order": {"agree": 61, "disagree": 0, "too_close_to_tell": 5}, "mean_difference": -0.0367, "mean_absolute_difference_as_percent_of_the_mean_size": 8.3, "mean_absolute_difference_in_changes_between_members_as_percent_of_their_mean_size": 2.3}, "PBEsol against r²SCAN": {"on_each_member's_sign": {"agree": 9, "disagree": 0, "too_close_to_tell": 3}, "on_each_pair's_order": {"agree": 60, "disagree": 0, "too_close_to_tell": 6}, "mean_difference": -0.0142, "mean_absolute_difference_as_percent_of_the_mean_size": 5.1, "mean_absolute_difference_in_changes_between_members_as_percent_of_their_mean_size": 4.4}}}]}